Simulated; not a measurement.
{"series": "Adsorption of the compounds MMe3 on α-quartz SiO₂(0001) with 9.7 F per nm²", "what_changes": "the central atom M", "about": "These values are gathered from the members' own records, and the series may have further members that aren't given here. A pair of members is compared in the methods that have both. The methods disagree on it if two put it in opposite orders, each by more than any stated margin, and it's otherwise too close to tell if one is within that margin. Signs are counted likewise. A percentage is null where the mean size is within the margin. Agreement between methods doesn't show that they're right.", "quantities": [{"quantity": "adsorption energy, in eV", "methods_and_checks": ["Plane-wave PAW DFT, with one adsorbate in a periodic slab's cell. A learned potential proposed the poses, r²SCAN+rVV10 relaxed the best, and the other functionals took its lowest structure, which they relaxed again on metals and left as it was elsewhere, so another form may be lower in them. Each value is for the lowest structure found in which the adsorbate stays whole, counted from the clean slab and the free adsorbate, and is negative for binding. A member that reacted in every start, or in effect in its lowest structure, is missing. Reactions weren't searched for and no barrier was calculated, so a member with no remark on a lower product may be only metastable too. Members can also differ in their cell, as each one's coverage shows, and unlike surfaces in their slab's thickness and in how fully they're ended."], "members": [{"member": "AlMe3", "note": "0.7 per nm²; Al partly bonded to the surface's F at 2.19 Å; counted from the monomer, though its vapour can be largely dimers; the search also met a lower product of a reaction, at -1.39 eV in r²SCAN+rVV10; its class is unchecked against measurements", "r²SCAN+rVV10": -0.46, "rev-vdW-DF2": -0.36, "RPBE-D3": -0.33, "HSE06-D3": -0.46, "ωB97M-V": -0.45}, {"member": "GaMe3", "note": "0.7 per nm²; no bond to the surface; its class is unchecked against measurements", "r²SCAN+rVV10": -0.37, "rev-vdW-DF2": -0.27, "RPBE-D3": -0.26, "HSE06-D3": -0.36, "ωB97M-V": -0.36}, {"member": "InMe3", "note": "0.7 per nm²; no bond to the surface; its class is unchecked against measurements", "r²SCAN+rVV10": -0.48, "rev-vdW-DF2": -0.32, "RPBE-D3": -0.32, "HSE06-D3": -0.43, "ωB97M-V": -0.45}], "agreement": {"margin": 0.05, "all methods": {"on_each_member's_sign": {"agree": 3, "disagree": 0}, "on_each_pair's_order": {"agree": 1, "disagree": 0, "too_close_to_tell": 2}}, "rev-vdW-DF2 against r²SCAN+rVV10": {"on_each_member's_sign": {"agree": 3, "disagree": 0}, "on_each_pair's_order": {"agree": 1, "disagree": 0, "too_close_to_tell": 2}, "mean_difference": 0.12, "mean_absolute_difference_as_percent_of_the_mean_size": 27.5, "mean_absolute_difference_in_changes_between_members_as_percent_of_their_mean_size": 54.5}, "RPBE-D3 against r²SCAN+rVV10": {"on_each_member's_sign": {"agree": 3, "disagree": 0}, "on_each_pair's_order": {"agree": 2, "disagree": 0, "too_close_to_tell": 1}, "mean_difference": 0.133, "mean_absolute_difference_as_percent_of_the_mean_size": 30.5, "mean_absolute_difference_in_changes_between_members_as_percent_of_their_mean_size": 45.5}, "HSE06-D3 against r²SCAN+rVV10": {"on_each_member's_sign": {"agree": 3, "disagree": 0}, "on_each_pair's_order": {"agree": 2, "disagree": 0, "too_close_to_tell": 1}, "mean_difference": 0.02, "mean_absolute_difference_as_percent_of_the_mean_size": 4.6, "mean_absolute_difference_in_changes_between_members_as_percent_of_their_mean_size": 45.5}, "ωB97M-V against r²SCAN+rVV10": {"on_each_member's_sign": {"agree": 3, "disagree": 0}, "on_each_pair's_order": {"agree": 2, "disagree": 0, "too_close_to_tell": 1}, "mean_difference": 0.0167, "mean_absolute_difference_as_percent_of_the_mean_size": 3.8, "mean_absolute_difference_in_changes_between_members_as_percent_of_their_mean_size": 18.2}}}]}